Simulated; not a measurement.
{"material": "amorphous Y₄₃Al₃₅Si₁₂La₁₀ oxide", "family": "silicate, aluminate and oxynitride glasses", "design": {"Al": 35, "Mg": 0, "Sr": 0, "La": 10, "Y": 43, "Sc": 0, "Ta": 0, "Ti": 0, "nitrogen": 0}, "nominal_atomic_percent": {"Y": 16.8, "Al": 13.67, "Si": 4.69, "La": 3.91, "O": 60.94}, "method": "One small cell of this glass, which a learned potential quenched from the melt. r²SCAN in the DFT code relaxed the atoms without spin, in a cell whose volume the potential had set, and HSE06 was run on the result. A gap lies between a cell's highest filled and lowest empty levels at Γ, so tail and defect states count. The formation energy is from the elements' crystals and O₂ and N₂ molecules, with no correction. The quench is many orders of magnitude faster than any real melt's, and the glass has no hydrogen or pores, so a deposited film may be denser or lighter. This composition may crystallise or unmix when it is really melted.", "check_against_measurements": "None of these values has been checked against measurements.", "atoms_in_the_cell": {"Al": 11, "La": 3, "O": 50, "Si": 4, "Y": 14}, "shows_crystalline_order": false, "formation_energy_ev_per_atom": -3.465, "r2scan_gap_ev": 4.527, "hse06_gap_ev": 5.621, "relaxation": {"converged": true, "steps": 7, "energy_change_ev": -0.087, "largest_force_left_ev_per_angstrom": 0.018}, "structure_from_the_learned_potential": {"cubic_cell_side_angstrom": 10.343, "positions_angstrom": {"Al": [[10.061, 1.233, 10.106], [4.98, 7.739, 6.163], [8.935, 5.327, 4.615], [1.698, 7.93, 2.211], [1.575, 5.168, 3.859], [7.941, 4.862, 0.032], [1.545, 1.292, 5.823], [3.276, 3.974, 6.093], [7.305, 3.446, 2.61], [4.696, 1.988, 0.022], [7.169, 8.667, 8.92]], "La": [[10.129, 0.887, 3.096], [6.688, 0.604, 5.318], [0.5, 4.468, 1.071]], "O": [[4.169, 7.91, 4.533], [8.672, 7.059, 4.532], [6.975, 2.098, 7.254], [4.055, 5.909, 10.061], [5.554, 3.74, 2.191], [9.133, 6.15, 0.122], [8.953, 0.501, 0.995], [8.216, 9.278, 6.084], [2.39, 5.334, 5.411], [10.116, 1.352, 6.099], [1.871, 1.421, 4.105], [7.253, 8.732, 0.364], [1.146, 5.146, 9.037], [5.753, 6.188, 6.075], [1.28, 7.18, 0.689], [4.64, 0.268, 3.974], [6.41, 2.0, 9.978], [9.332, 4.872, 6.285], [5.409, 9.402, 6.341], [1.546, 6.902, 3.556], [8.451, 3.743, 1.288], [4.414, 3.487, 4.843], [5.753, 8.751, 2.537], [2.356, 4.179, 2.642], [8.679, 0.981, 8.745], [6.306, 10.195, 8.594], [2.176, 2.703, 6.647], [3.546, 7.672, 7.195], [10.238, 4.712, 3.582], [7.459, 1.808, 3.218], [3.553, 8.823, 9.816], [8.833, 8.264, 8.597], [0.142, 8.999, 4.989], [0.996, 1.787, 1.075], [3.528, 1.329, 9.209], [0.68, 9.349, 2.017], [4.66, 6.065, 2.106], [0.586, 10.061, 9.544], [8.307, 9.569, 3.517], [3.209, 8.879, 2.315], [7.447, 4.629, 3.919], [3.934, 4.322, 7.672], [6.001, 7.436, 8.671], [7.936, 4.544, 8.629], [3.954, 3.553, 0.298], [2.079, 10.142, 6.636], [6.263, 5.251, 0.226], [0.146, 2.71, 9.147], [4.401, 0.99, 1.404], [0.809, 7.576, 7.468]], "Si": [[4.796, 4.863, 0.957], [7.073, 1.279, 8.668], [4.434, 9.101, 3.404], [8.905, 8.627, 4.734]], "Y": [[5.351, 5.348, 4.079], [9.173, 2.943, 7.362], [5.752, 5.36, 8.187], [2.402, 0.002, 0.611], [6.943, 0.145, 1.771], [2.323, 3.254, 8.804], [3.93, 9.863, 7.906], [3.625, 2.336, 3.11], [10.142, 9.668, 7.357], [9.634, 6.146, 8.135], [2.42, 6.955, 9.071], [9.59, 8.487, 0.43], [5.199, 7.673, 0.591], [1.947, 7.767, 5.603]]}}, "structure_relaxed_by_dft": {"cubic_cell_side_angstrom": 10.343, "positions_angstrom": {"Al": [[10.053, 1.227, 10.122], [4.997, 7.727, 6.189], [8.93, 5.335, 4.613], [1.71, 7.908, 2.211], [1.573, 5.164, 3.881], [7.933, 4.875, 0.037], [1.55, 1.289, 5.818], [3.272, 3.99, 6.088], [7.293, 3.45, 2.608], [4.7, 1.977, 0.01], [7.159, 8.679, 8.912]], "La": [[10.144, 0.891, 3.096], [6.736, 0.582, 5.316], [0.494, 4.546, 1.083]], "O": [[4.194, 7.884, 4.544], [8.714, 7.071, 4.523], [6.994, 2.088, 7.225], [4.058, 5.882, 10.014], [5.546, 3.762, 2.195], [9.135, 6.156, 0.121], [8.944, 0.454, 1.001], [8.237, 9.243, 6.112], [2.382, 5.351, 5.426], [10.122, 1.358, 6.103], [1.899, 1.411, 4.106], [7.218, 8.73, 0.354], [1.123, 5.147, 9.035], [5.756, 6.171, 6.08], [1.299, 7.138, 0.696], [4.719, 0.226, 3.945], [6.391, 2.062, 9.914], [9.325, 4.879, 6.284], [5.416, 9.397, 6.344], [1.536, 6.896, 3.563], [8.446, 3.762, 1.292], [4.398, 3.51, 4.824], [5.757, 8.664, 2.525], [2.338, 4.159, 2.67], [8.675, 1.023, 8.77], [6.304, 10.214, 8.6], [2.177, 2.711, 6.636], [3.54, 7.683, 7.19], [10.234, 4.72, 3.585], [7.455, 1.814, 3.209], [3.543, 8.809, 9.82], [8.832, 8.284, 8.62], [0.153, 9.046, 4.964], [0.995, 1.76, 1.096], [3.503, 1.32, 9.223], [0.692, 9.327, 1.994], [4.567, 6.051, 2.08], [0.583, 10.052, 9.56], [8.276, 9.595, 3.566], [3.207, 8.881, 2.338], [7.438, 4.639, 3.918], [3.927, 4.33, 7.663], [5.978, 7.464, 8.632], [7.937, 4.561, 8.639], [3.94, 3.536, 0.313], [2.082, 10.148, 6.648], [6.262, 5.278, 0.241], [0.182, 2.676, 9.133], [4.473, 0.972, 1.395], [0.803, 7.588, 7.46]], "Si": [[4.787, 4.856, 0.947], [7.074, 1.294, 8.652], [4.458, 9.056, 3.402], [8.923, 8.639, 4.746]], "Y": [[5.339, 5.372, 4.056], [9.193, 2.944, 7.368], [5.744, 5.356, 8.205], [2.398, 10.341, 0.632], [6.905, 0.119, 1.811], [2.334, 3.249, 8.795], [3.937, 9.854, 7.901], [3.625, 2.35, 3.099], [10.147, 9.681, 7.375], [9.619, 6.158, 8.13], [2.42, 6.939, 9.04], [9.572, 8.509, 0.45], [5.182, 7.662, 0.571], [1.946, 7.794, 5.595]]}}, "run_times": ["a learned potential's quench at 7 K/ps in LAMMPS, 4 melts to a run, 4 runs (399 to 402 atoms): 4,035 to 4,088 s each on 4 vCPUs (AMD EPYC).", "a learned potential's quench of 6 small cells in LAMMPS (82 atoms): 194 s on 4 vCPUs (AMD EPYC).", "r²SCAN relaxation, 6 runs (79 to 82 atoms): 37 to 96 s each on 16 vCPUs (AMD EPYC).", "r²SCAN single point, 6 runs (79 to 82 atoms): 10 to 28 s each on 16 vCPUs (AMD EPYC, Intel Xeon).", "HSE06 single point, 6 runs (79 to 82 atoms): 23 to 27 s each on 16 vCPUs (AMD EPYC, Intel Xeon)."]}